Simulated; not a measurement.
{"subject": "a clean grain boundary", "material": "NiAl (CsCl type)", "boundary": "Σ13 (431)[-111] symmetric tilt boundary", "method": "Plane-wave PAW DFT in our DFT code, at 0 K, without vibrations or spin–orbit coupling. The cell is a periodic bicrystal of 88 atoms, with two equivalent boundaries about 13 Å apart. r²SCAN relaxed its atoms (to 0.01 eV/Å, from a shaken start in place of the program's test for saddles) and its third vector, with the other two held at r²SCAN's bulk lattice. The boundary's energy is the bicrystal's excess over the perfect crystal, on the same k-points in the plane. The work of separation is the energy to part one boundary into two faces in the same repeat, so it has no plastic work and no larger reconstruction. The faces are as the cut leaves them, and may keep part of the boundary. r²SCAN relaxed the faces on a coarser mesh, and their energy is on the bicrystal's. The values in PBEsol and RPBE are single points on r²SCAN's structures, scaled evenly to each method's own bulk volume. The bicrystal's mesh has 78 k-points, a Gaussian smearing of 0.15 eV is extrapolated to none, and the smooth cutoff's middle is 480 eV in r²SCAN, 450 eV in PBEsol and 450 eV in RPBE. The search for lower electronic states was on for these energies.", "search": "Potentials only proposed the structures. 329 trials, many with annealing, varied the grains' slide and the boundary's number of atoms, in repeats of up to 2 coincidence cells, at the crystal's own composition. Most ran on the learned potential NEP89, and the learned potential PET-MAD ranked the best. The first two searches, which were independent, ended on the same energy. r²SCAN relaxed 4 candidates, and this is the lowest that ended soundly, or the simplest within 0.003 J/m² plus 0.7% of it. The cut is the weakest that the potential found among 77 flat and wavy ones.", "lab_check": "Our energies of conducting compounds' boundaries have no lab check, as we found no usable measurement.", "our_tests": "These are of samples from all our crystals. Of 62 boundaries searched again, about three times as long and from other seeds, 4 fell by 3 to 5% in energy and no other by over 1%. In 30, grains 1.7 times as thick changed the energy by 1.3% on average (at most 6.5%), and the excess volume by 0.03 Å (10% of its mean). Relaxing 13 again, with no symmetry and the program's own tolerances and test for saddles, left 12 within 0.5%, while one grain of the other transformed. On six, VASP's r²SCAN was within 3% of our DFT code's in the work of separation, and in the energy within 4%, or 0.003 J/m² for a twin of 0.02.", "doubts": ["Its work of separation is an upper bound, as a larger repeat or a further search may find a weaker cut.", "Some of these results are doubtful; see the notes after them."], "geometry": {"relation": "The upper grain is the lower one turned by 180° about the boundary's normal.", "disorientation_deg": 27.8, "lower_grain's_directions": {"x": "[-111]", "y": "[2-57]"}, "r²SCAN_lattice_constants_A": [2.864, 2.864, 2.864], "in_series": ["symmetric tilt about [-111], at 27.8° (the tilt angle, which is 0° on (110))"]}, "boundary_energy_J_m2": {"r²SCAN": 1.214, "PBEsol": 1.133, "RPBE": 0.99}, "work_of_separation_J_m2": {"r²SCAN": 2.76, "PBEsol": 2.92, "RPBE": 2.23}, "agreement": "The methods agree on the sign of the boundary's energy, and span 18% of r²SCAN's value. The methods agree on the sign of the work of separation, and span 25% of r²SCAN's value.", "r²SCAN_form": {"about": "A bond joins unlike atoms within 3.1 Å, so any between like atoms go uncounted. An atom is disturbed if its nearest shells, of twelve or more atoms, lie, as a root mean square, over a tenth of the shortest bond from their places in either grain. A hole's radius is the distance from its middle to the nearest nucleus. Counts are for one boundary.", "excess_volume_A3_per_A2": 0.24, "repeat_in_coincidence_cells": 1, "repeat's_area_A2": 41.8, "the_boundary's_plane_is": "no mirror or glide plane", "disturbed_atoms_per_nm2": 47.8, "net_bonds_missing_per_nm2": 19.1, "bonds_cut_in_separation_per_nm2": 33.5, "shortest_distances_A": {"bicrystal": {"Al–Al": 2.62, "Al–Ni": 2.31, "Ni–Ni": 2.5}, "bulk": {"Al–Al": 2.86, "Al–Ni": 2.48, "Ni–Ni": 2.86}}, "roomiest_hole's_radius_A": {"bicrystal": 1.88, "bulk": 1.6}}, "r²SCAN_sites": {"about": "The 12 most disturbed of the boundary's unlike sites, and then the bulk's.", "columns": ["element", "height_over_the_boundary_A", "in_each_repeat", "bonds", "shortest_bond_A", "mean_bond_A", "voronoi_volume_A3", "bader_charge_e"], "rows": [["Ni", 0.33, 1, 6, 2.34, 2.49, 12.3, -1.53], ["Al", 0.25, 1, 6, 2.31, 2.47, 12.6, 1.72], ["Ni", -0.29, 1, 7, 2.42, 2.54, 12.9, -1.49], ["Ni", 1.16, 1, 7, 2.39, 2.44, 11.8, -2.09], ["Al", 1.14, 1, 7, 2.35, 2.44, 11.9, 1.91], ["Al", -0.57, 1, 7, 2.34, 2.45, 12.0, 1.88], ["Ni", -0.55, 1, 7, 2.32, 2.43, 11.7, -2.17], ["Ni", -1.69, 1, 7, 2.31, 2.4, 11.1, -2.66], ["Al", -1.69, 1, 7, 2.34, 2.42, 11.4, 1.87], ["Al", -0.49, 1, 7, 2.39, 2.54, 13.2, 1.8], ["Ni", 1.93, 1, 8, 2.47, 2.57, 12.8, -1.63], ["Al", 1.93, 1, 8, 2.47, 2.52, 12.6, 1.81], ["Ni", "bulk", null, 8, 2.48, 2.48, 11.7, -1.94], ["Al", "bulk", null, 8, 2.48, 2.48, 11.7, 1.94]]}, "r²SCAN_other_forms": [{"repeat_in_coincidence_cells": 1, "boundary_energy_J_m2": 1.257, "excess_volume_A3_per_A2": 0.27}, {"repeat_in_coincidence_cells": 1, "boundary_energy_J_m2": 1.321, "excess_volume_A3_per_A2": 0.33}], "r²SCAN_structure": {"about": "The relaxed bicrystal, in Cartesian Å. One boundary lies at z = 12.60, and the other at about 0.", "cell": [[4.96, 0.0, 0.0], [-1.653, 8.431, 0.0], [0.0, 0.0, 25.191]], "atoms": ["Al -0.02 4.25 0.25", "Ni 2.44 4.22 0.33", "Al 3.33 6.30 1.14", "Ni 0.86 6.29 1.16", "Ni 4.20 0.21 1.49", "Al 1.71 0.21 1.53", "Ni 0.89 2.54 1.93", "Al 3.36 2.53 1.93", "Ni 2.41 4.75 2.77", "Al -0.03 4.75 2.81", "Ni -0.77 7.08 3.28", "Al 1.70 7.06 3.29", "Al 0.03 0.92 3.73", "Ni 2.52 0.92 3.73", "Ni 4.08 3.11 4.33", "Al 1.63 3.13 4.36", "Al 3.31 5.43 4.96", "Ni 0.85 5.44 4.98", "Ni 2.52 7.73 5.48", "Al 0.03 7.72 5.49", "Ni 0.79 1.54 6.02", "Al 3.28 1.54 6.04", "Al -0.04 3.80 6.58", "Ni 2.43 3.80 6.66", "Ni -0.79 6.10 7.17", "Al 1.69 6.11 7.21", "Al 3.28 8.35 7.70", "Ni 0.78 8.35 7.75", "Ni 4.13 2.21 8.28", "Al 1.65 2.22 8.34", "Ni 0.76 4.47 8.79", "Al 3.28 4.42 8.84", "Ni 2.60 6.76 9.48", "Al 0.07 6.80 9.52", "Ni 0.73 0.63 9.86", "Al 3.27 0.57 9.88", "Al 0.05 2.79 10.77", "Ni 2.55 2.74 10.85", "Ni -0.73 5.06 10.91", "Al 1.71 5.05 10.91", "Al 1.63 0.70 12.02", "Ni 4.08 0.74 12.05", "Al 3.27 6.94 12.10", "Ni 0.80 6.80 12.31", "Al 3.33 4.18 12.84", "Ni 0.86 4.21 12.92", "Al -0.02 2.13 13.73", "Ni 2.45 2.14 13.75", "Ni -0.89 8.22 14.09", "Al 1.60 8.22 14.12", "Ni 2.42 5.89 14.53", "Al -0.05 5.90 14.53", "Ni 0.90 3.69 15.37", "Al 3.34 3.68 15.41", "Ni 4.08 1.35 15.87", "Al 1.61 1.37 15.88", "Al 3.27 7.51 16.32", "Ni 0.79 7.51 16.32", "Ni -0.77 5.32 16.93", "Al 1.68 5.30 16.95", "Al 0.00 3.00 17.55", "Ni 2.46 2.99 17.57", "Ni 0.79 0.70 18.08", "Al 3.28 0.71 18.08", "Ni 2.51 6.89 18.62", "Al 0.03 6.89 18.64", "Al 3.34 4.63 19.17", "Ni 0.87 4.63 19.25", "Ni 4.09 2.33 19.77", "Al 1.62 2.32 19.81", "Al 0.02 0.08 20.30", "Ni 2.53 0.08 20.34", "Ni -0.83 6.22 20.88", "Al 1.66 6.21 20.93", "Ni 2.55 3.96 21.38", "Al 0.03 4.01 21.44", "Ni 0.71 1.67 22.07", "Al 3.24 1.63 22.12", "Ni 2.57 7.80 22.45", "Al 0.04 7.86 22.48", "Al 3.25 5.64 23.36", "Ni 0.75 5.69 23.45", "Ni 4.04 3.37 23.50", "Al 1.60 3.38 23.50", "Al 1.67 7.73 24.62", "Ni -0.78 7.69 24.64", "Al 0.03 1.50 24.70", "Ni 2.51 1.63 24.90"]}, "notes_on_the_results": {"doubts": ["On average its cut runs about 2 Å to one side of the boundary's plane, so one face may keep most or all of the boundary."]}, "run_times": ["search for the boundary's low forms, on the learned potential NEP89 (in LAMMPS) and the learned potential PET-MAD, 2 runs: 330 to 420 s each on 16 vCPUs (AMD EPYC).", "r²SCAN relaxation of the bulk, in our DFT code (2 atoms): 13 s on 16 vCPUs (AMD EPYC).", "r²SCAN relaxation of one form of the boundary, with single points of it and of the perfect crystal, in our DFT code, 3 runs (88 atoms): 201 to 351 s each on 16 vCPUs (AMD EPYC).", "r²SCAN relaxation of one form of the boundary, with single points of it and of the perfect crystal, in our DFT code (176 atoms): 1,139 s on 32 vCPUs (Intel Xeon).", "r²SCAN single points of the bicrystal and the perfect crystal, in our DFT code, 3 runs (88 atoms): 612 to 787 s each on 16 vCPUs (AMD EPYC, Intel Xeon).", "search for the weakest cut, on the learned potential PET-MAD (88 atoms): 94 s on 16 vCPUs (AMD EPYC).", "r²SCAN relaxation and single point of the cleaved cell, in our DFT code (88 atoms): 834 s on 32 vCPUs (Intel Xeon).", "PBEsol relaxation of the bulk, in our DFT code (2 atoms): 12 s on 16 vCPUs (AMD EPYC).", "PBEsol single points of the bicrystal and the perfect crystal, in our DFT code (88 atoms): 467 s on 16 vCPUs (Intel Xeon).", "PBEsol single point of the cleaved cell, in our DFT code (88 atoms): 209 s on 32 vCPUs (AMD EPYC).", "RPBE relaxation of the bulk, in our DFT code (2 atoms): 17 s on 16 vCPUs (AMD EPYC).", "RPBE single points of the bicrystal and the perfect crystal, in our DFT code (88 atoms): 653 s on 16 vCPUs (Intel Xeon).", "RPBE single point of the cleaved cell, in our DFT code (88 atoms): 228 s on 32 vCPUs (AMD EPYC)."]}